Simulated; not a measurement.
{"formula": "CsBiCr2O8", "space_group": "C2/m", "property": "Bader charges", "method": {"name": "r²SCAN, with Bader's analysis of the density", "program": "our DFT code", "known_error": "In our tests on over 100 crystals, our DFT code's and VASP's mean charges of an element differed by 0.01 e in the median, and by about 0.3 e at most, in perchlorates, where our DFT code's match a calculation with all the electrons."}, "notes": ["Sites are numbered by element in the order of the structure's list, and are given only where an element's atoms differ by 0.05 e or more.", "A Bader charge is not an oxidation state: in a salt it's usually smaller, and in an alloy it also counts how the atoms share the space.", "Our own script averages the atoms' charges, and gives any maximum of the density on a bond between two like atoms of a non-metal or metalloid to those atoms.", "The values leave out spin–orbit coupling.", "The remaining notes are on the crystal's structure and ground state.", "The gap in r²SCAN is typically 20 to 30% too narrow, by our tests.", "With spin–orbit coupling a gap in r²SCAN is usually too narrow, so it needn't be nearer the real one than the gap without."], "values": {"mean_charges_e": {"Cs": 0.93, "Bi": 2.17, "Cr": 2.19, "O": -0.93}, "charges_of_unlike_sites_e": {"O1": -0.95, "O2": -0.82, "O3": -0.99}, "mean_basin_volumes_Å3": {"Cs": 37.1, "Bi": 17.4, "Cr": 7.4, "O": 18.2}}, "structure": {"cell": {"a": 9.002, "b": 5.859, "c": 8.824, "beta": 97.38}, "sites": [["Cs", "2a", 0, 0, 0], ["Bi", "2c", 0, 0, 0.5], ["Cr", "4i", 0.3909, 0, 0.7034], ["O", "4i", 0.2581, 0, 0.5562], ["O", "4i", 0.3228, 0, 0.862], ["O", "8j", 0.0049, 0.2671, 0.3059]], "relaxed_in": "r²SCAN", "starting_structure": "a guess, made by putting other elements into another crystal's structure, and relaxing or resizing it with learned potentials"}, "ground_state": {"method": "r²SCAN", "program": "our DFT code", "energy_above_hull_meV_per_atom": 0, "magnetic_order": "none"}, "notes_on_the_results": {"notes": ["The basins leave out 7% of the cell, where the density is under 0.001 electrons per bohr³."]}, "run_times": {"this_property": ["Our DFT code, r²SCAN single point with Bader charges (12 atoms, 192 k-points): 26 s on 4 vCPUs (Intel Xeon)."]}}